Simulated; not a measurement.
{"material": "R3m InSe(0001) on R-3m Ba₃P₂O₈(0001)", "family": "junctions of semiconductors and insulators", "design": {"substrate": "Ba3P2O8", "film": "InSe R3m", "fit": 1}, "method": "One abrupt interface between two stoichiometric slabs in vacuum, at 0 K, with the film strained to the substrate. Indices are on the axes of each space group's standard setting. Each crystal was relaxed beforehand in r²SCAN+rVV10 in VASP. The learned potential PET-MAD ranked its faces and endings, and with D3 chose the arrangement, and but for magnetic metals and some other magnets set the film's thinning and inner displacements and each slab's far face, which DFT holds as they are. r²SCAN+rVV10 in our DFT code (PAW, 480 eV, dipole correction) relaxed up to 6 Å on each side of the interface, and the same atoms of each slab alone, for up to three pairs of endings. The values are those of the pair with the highest work of separation less the cost of its two cuts, which is the potential's less what the bare slabs gain in DFT. Band edges are those of the unstrained bulk crystals in HSE06, plus any spin–orbit shift from r²SCAN in VASP, lined up by the atoms' potentials in each slab's middle, and followed to the interface along any field there.", "check_against_measurements": {"summary": "The valence offsets were compared with published measurements on 103 pairs, whatever face was measured, and the conduction offsets on 40, many of them derived from measured gaps. They were 0.91 and 0.93 eV off (root mean square). Half of the valence offsets were within 0.38 eV, but 19 missed by over 1 eV, and the worst by 3.9 eV. Sorted afterwards, those with a face that is said to be made neutral by a partly filled plane, or with a warning of a field, did no better than predicting no change, and those with a gap of over 6 eV were about 1.2 eV off. The work and the dipole are unchecked. About a fifth of the library was added after this comparison: most of its magnets, ordered alloys and semimetals, every crystal of over 24 atoms, and those with Pr, Nd or a noble gas.", "properties": {"valence offset": {"bar": "missed, with a mean error in a change of 0.92 eV, against a bar of 0.35 and 1.76 for predicting no change", "least_change_taken_as_resolved": "0.95 eV"}, "conduction offset": {"bar": "missed, with a mean error in a change of 0.70 eV, against a bar of 0.35 and 1.42 for predicting no change", "least_change_taken_as_resolved": "0.95 eV"}}}, "known_limit": "Our DFT code often warns that a k-mesh, which is shifted off Γ, lacks the crystal's symmetry. For 107 bulk crystals with that warning, the HSE06 gaps were within 0.1 eV of VASP's. Its effect on the slabs is untested.", "warnings": ["Nothing tests how far the two crystals would react in time, or whether this interface could be grown. Other faces, endings or oxygen contents can give very different values."], "substrate": {"formula": "Ba3P2O8", "space_group": "R-3m", "lattice_lengths_A": [5.575, 5.575, 20.902], "face": "(0001)", "cells_in_the_ending": 1, "outer_planes_before_relaxing": "Ba, O₃ at 0.5 Å, P at 1.1 Å, BaO₂ at 2.6 Å", "on_the_relaxed_bare_face": "each element's outermost atom lies at a depth of 0.0 Å for Ba, 0.4 Å for O and 0.9 Å for P", "hse06_gap_eV": 7.06, "r2scan_rvv10_gap_without_spin_orbit_coupling_eV": 5.98, "spin_orbit_coupling_included": true, "bare_ionisation_energy_eV": 5.31, "bare_electron_affinity_eV": -1.75}, "film": {"formula": "InSe", "space_group": "R3m", "lattice_lengths_A": [4.022, 4.022, 25.297], "face": "(0001)", "cells_in_the_ending": 1, "outer_planes_before_relaxing": "Se, In at 1.3 Å", "on_the_relaxed_bare_face": "each element's outermost atom lies at a depth of 0.0 Å for Se and 1.2 Å for In", "note": "The lattice lengths are the unstrained crystal's, and the bare levels the strained film's.", "hse06_gap_eV": 1.12, "r2scan_rvv10_gap_without_spin_orbit_coupling_eV": 0.8, "spin_orbit_coupling_included": true, "bare_ionisation_energy_eV": 5.75, "bare_electron_affinity_eV": 4.63}, "fit": "7 cells of InSe(0001) on 4 of Ba₃P₂O₈(0001), with [5-4-10] along [1-210], in 107.7 Å² and 240 atoms; the film is strained by +4.8% and +4.8% in the plane and −3.6% along its normal", "values": {"valence_offset_eV": -0.04, "conduction_offset_eV": -5.97, "work_of_separation_J_per_m2": 0.22, "shortest_distance_across_A": 3.43, "interface_dipole_eV": 0.4, "alignment": "between types I and II, as the two valence edges are nearly level"}, "standard_errors": {}, "definitions": {"valence_offset_eV": "The film's valence edge less the substrate's.", "conduction_offset_eV": "The film's conduction edge less the substrate's.", "work_of_separation_J_per_m2": "The energy to part the interface into two relaxed slabs, with the film still strained.", "shortest_distance_across_A": "The shortest distance between an atom of the substrate and one of the film.", "interface_dipole_eV": "How far joining raises the film's levels against the substrate's, from where a common vacuum level puts them."}, "search": ["the learned potential PET-MAD, with D3's dispersion, relaxed 32 placings, and has a work of separation of 0.29 J/m² for this one", "Ba₃P₂O₈ ends, before relaxing and in one cell of its face, in Ba, O₃ at 0.5 Å, P at 1.1 Å, BaO₂ at 2.6 Å", "InSe ends, before relaxing and in one cell of its face, in Se, In at 1.3 Å"], "other_endings": [], "bonding": "shortest distance across 3.43 Å (Se–Ba, the film's atom first); contacts within 1.17 times their covalent radii and 0.7 Å of both atoms' shortest: Se–Ba 4.6 per nm² at 3.43–3.89 Å", "structure": {"cell_A": [[11.15, 0.0, 0.0], [-5.575, 9.656, 0.0], [0.0, 0.0, 57.6]], "symbols": "Ba O O O P O Ba O P O O O Ba Ba O O O P O Ba O P O O O Ba Ba O O O P O Ba O P O O O Ba Ba O O O P O Ba O P O O O Ba Ba O O O P O Ba O P O O O Ba Ba O O O P O Ba O P O O O Ba Ba O O O P O Ba O P O O O Ba Ba O O O P O Ba O P O O O Ba Ba O O O P O Ba O P O O O Ba Ba O O O P O Ba O P O O O Ba Ba O O O P O Ba O P O O O Ba Ba O O O P O Ba O P O O O Ba Se In In Se Se In In Se Se In In Se Se In In Se Se In In Se Se In In Se Se In In Se Se In In Se Se In In Se Se In In Se Se In In Se Se In In Se Se In In Se Se In In Se Se In In Se Se In In Se Se In In Se Se In In Se Se In In Se Se In In Se Se In In Se", "substrate_atoms": 156, "positions_from_the_learned_potential_A": [[2.79, 4.83, 7.05], [4.04, 2.33, 7.48], [1.53, 2.34, 7.48], [2.78, 0.16, 7.47], [2.79, 1.61, 8.02], [2.78, 1.6, 9.56], [0.0, 3.22, 9.52], [2.79, 4.83, 9.57], [-2.79, 4.83, 11.11], [1.53, 4.1, 11.63], [-1.53, 4.1, 11.63], [0.0, 1.45, 11.63], [2.79, 1.61, 12.17], [-0.0, 3.22, 13.9], [1.26, 0.73, 14.44], [4.32, 0.73, 14.44], [2.79, 3.37, 14.44], [-2.79, 4.83, 14.97], [0.0, 0.0, 16.5], [2.79, 1.61, 16.52], [-0.0, 3.22, 16.54], [-0.0, 3.22, 18.07], [-1.26, 2.49, 18.6], [1.26, 2.49, 18.6], [0.0, 4.67, 18.6], [0.0, 0.0, 19.14], [2.79, 1.61, 20.87], [1.27, 3.95, 21.37], [-1.25, 3.95, 21.38], [0.0, 1.77, 21.37], [0.01, 3.22, 21.9], [0.01, 3.22, 23.43], [11.14, 0.01, 23.52], [2.8, 1.56, 23.45], [2.8, 1.6, 24.99], [1.53, 0.9, 25.54], [4.04, 0.88, 25.55], [2.81, 3.06, 25.49], [0.02, 3.22, 26.0], [0.0, 9.65, 7.05], [1.26, 7.16, 7.48], [-1.25, 7.17, 7.48], [-0.01, 4.99, 7.47], [-0.0, 6.44, 8.02], [-0.0, 6.43, 9.56], [-2.79, 8.05, 9.52], [0.0, 9.65, 9.57], [0.0, 0.0, 11.11], [-1.26, 8.93, 11.63], [-4.32, 8.93, 11.63], [-2.79, 6.28, 11.63], [0.0, 6.44, 12.17], [-2.79, 8.05, 13.9], [-1.53, 5.56, 14.44], [1.53, 5.56, 14.44], [-0.0, 8.2, 14.44], [-5.58, 9.66, 14.97], [-2.79, 4.83, 16.5], [-0.0, 6.44, 16.52], [-2.79, 8.05, 16.54], [-2.79, 8.05, 18.07], [-4.05, 7.32, 18.6], [-1.53, 7.32, 18.6], [-2.79, 9.5, 18.6], [-2.79, 4.83, 19.14], [-0.0, 6.44, 20.87], [-1.53, 8.77, 21.36], [-4.05, 8.77, 21.37], [-2.8, 6.58, 21.36], [-2.79, 8.04, 21.89], [-2.79, 8.03, 23.42], [8.36, 4.81, 23.52], [0.0, 6.46, 23.46], [0.0, 6.44, 25.01], [-1.25, 5.71, 25.53], [1.26, 5.71, 25.53], [0.01, 7.88, 25.56], [-2.8, 8.03, 25.97], [-2.79, 4.83, 7.05], [9.62, 2.33, 7.48], [7.11, 2.34, 7.48], [8.35, 0.16, 7.47], [8.36, 1.61, 8.02], [8.36, 1.6, 9.56], [5.58, 3.22, 9.52], [8.36, 4.83, 9.57], [2.79, 4.83, 11.11], [7.1, 4.1, 11.63], [4.05, 4.1, 11.63], [5.58, 1.45, 11.63], [8.36, 1.61, 12.17], [5.58, 3.22, 13.9], [6.83, 0.73, 14.44], [9.89, 0.73, 14.44], [8.36, 3.37, 14.44], [2.79, 4.83, 14.97], [5.58, 0.0, 16.5], [8.36, 1.61, 16.52], [5.58, 3.22, 16.54], [5.58, 3.22, 18.07], [4.32, 2.49, 18.6], [6.83, 2.49, 18.6], [5.58, 4.67, 18.6], [5.58, 0.0, 19.14], [8.36, 1.61, 20.87], [6.84, 3.94, 21.37], [4.32, 3.94, 21.38], [5.57, 1.76, 21.38], [5.58, 3.22, 21.91], [5.58, 3.21, 23.44], [-0.02, 9.64, 23.52], [8.42, 1.64, 23.45], [8.38, 1.62, 24.99], [7.1, 0.9, 25.48], [9.61, 0.87, 25.54], [8.38, 3.06, 25.55], [5.58, 3.21, 26.02], [-5.57, 9.65, 7.05], [6.83, 7.16, 7.48], [4.32, 7.17, 7.48], [5.57, 4.99, 7.47], [5.57, 6.44, 8.02], [5.57, 6.43, 9.56], [2.79, 8.05, 9.52], [5.58, 9.65, 9.57], [5.58, 0.0, 11.11], [4.32, 8.93, 11.63], [1.26, 8.93, 11.63], [2.79, 6.28, 11.63], [5.58, 6.44, 12.17], [2.79, 8.05, 13.9], [4.05, 5.56, 14.44], [7.1, 5.56, 14.44], [5.58, 8.2, 14.44], [-0.0, 9.66, 14.97], [2.79, 4.83, 16.5], [5.58, 6.44, 16.52], [2.79, 8.05, 16.54], [2.79, 8.05, 18.07], [1.53, 7.32, 18.6], [4.05, 7.32, 18.6], [2.79, 9.5, 18.6], [2.79, 4.83, 19.14], [5.58, 6.44, 20.87], [4.05, 8.78, 21.37], [1.53, 8.78, 21.37], [2.78, 6.6, 21.37], [2.79, 8.05, 21.9], [2.78, 8.05, 23.43], [2.8, 4.85, 23.52], [5.55, 6.42, 23.46], [5.57, 6.43, 25.0], [4.31, 5.72, 25.56], [6.82, 5.71, 25.52], [5.58, 7.89, 25.52], [2.78, 8.06, 26.01], [1.82, 1.46, 50.55], [4.21, 1.0, 49.39], [4.21, 1.0, 46.59], [2.62, 5.6, 45.42], [4.21, 1.0, 42.41], [3.41, 3.3, 41.25], [3.41, 3.3, 38.45], [4.21, 1.0, 37.29], [3.41, 3.3, 34.28], [5.8, 2.84, 33.15], [-0.5, 8.34, 30.32], [3.44, 3.3, 29.12], [-1.36, 4.22, 50.55], [1.03, 3.76, 49.39], [1.02, 3.76, 46.59], [-0.57, 8.36, 45.42], [1.02, 3.76, 42.41], [0.23, 6.06, 41.25], [0.23, 6.06, 38.45], [1.02, 3.76, 37.29], [0.23, 6.06, 34.28], [2.61, 5.6, 33.11], [1.84, 1.5, 30.34], [0.23, 6.05, 29.08], [8.99, 0.08, 50.55], [-5.34, 9.28, 49.39], [-5.35, 9.28, 46.59], [-1.37, 4.22, 45.42], [-5.35, 9.28, 42.41], [-0.57, 1.92, 41.25], [-0.57, 1.92, 38.45], [-5.35, 9.28, 37.29], [-0.57, 1.92, 34.28], [1.82, 1.46, 33.14], [6.58, 6.93, 30.34], [-0.57, 1.94, 29.2], [6.6, 6.98, 50.55], [-2.16, 6.52, 49.39], [-2.16, 6.52, 46.59], [1.82, 1.46, 45.42], [-2.16, 6.52, 42.41], [-2.96, 8.82, 41.25], [-2.96, 8.82, 38.45], [-2.16, 6.52, 37.29], [-2.96, 8.82, 34.28], [-0.56, 8.35, 33.13], [-1.38, 4.26, 30.32], [-2.95, 8.81, 29.27], [5.81, 2.84, 50.55], [8.2, 2.38, 49.39], [8.19, 2.38, 46.59], [6.6, 6.98, 45.42], [8.19, 2.38, 42.41], [7.39, 4.68, 41.25], [7.39, 4.68, 38.45], [8.19, 2.38, 37.29], [7.39, 4.68, 34.28], [-1.37, 4.22, 33.13], [8.95, 0.1, 30.34], [7.38, 4.66, 29.11], [-0.56, 8.36, 50.55], [1.82, 7.9, 49.39], [1.82, 7.9, 46.59], [5.8, 2.84, 45.42], [1.82, 7.9, 42.41], [6.6, 0.54, 41.25], [6.6, 0.54, 38.45], [1.82, 7.9, 37.29], [6.6, 0.54, 34.28], [8.99, 0.08, 33.14], [2.59, 5.58, 30.3], [6.6, 0.55, 29.09], [2.62, 5.6, 50.55], [5.01, 5.14, 49.39], [5.01, 5.14, 46.59], [8.99, 0.08, 45.42], [5.0, 5.14, 42.41], [4.21, 7.44, 41.25], [4.21, 7.44, 38.45], [5.01, 5.14, 37.29], [4.21, 7.44, 34.28], [6.59, 6.97, 33.14], [5.81, 2.82, 30.35], [4.19, 7.45, 29.18]], "relaxed_positions_A": [[2.79, 4.83, 7.05], [4.04, 2.33, 7.48], [1.53, 2.34, 7.48], [2.78, 0.16, 7.47], [2.79, 1.61, 8.02], [2.78, 1.6, 9.56], [0.0, 3.22, 9.52], [2.79, 4.83, 9.57], [-2.79, 4.83, 11.11], [1.53, 4.1, 11.63], [-1.53, 4.1, 11.63], [0.0, 1.45, 11.63], [2.79, 1.61, 12.17], [0.0, 3.22, 13.9], [1.26, 0.73, 14.44], [4.32, 0.73, 14.44], [2.79, 3.37, 14.44], [-2.79, 4.83, 14.97], [0.0, 0.0, 16.5], [2.79, 1.61, 16.52], [0.0, 3.22, 16.54], [0.0, 3.22, 18.07], [-1.26, 2.49, 18.6], [1.26, 2.49, 18.6], [0.0, 4.67, 18.6], [0.0, 0.0, 19.14], [2.79, 1.61, 20.87], [1.27, 3.95, 21.4], [-1.26, 3.95, 21.4], [0.0, 1.76, 21.4], [0.01, 3.22, 21.92], [0.01, 3.22, 23.46], [11.15, 0.01, 23.53], [2.8, 1.58, 23.5], [2.79, 1.6, 25.05], [1.53, 0.89, 25.59], [4.05, 0.89, 25.6], [2.79, 3.06, 25.56], [0.02, 3.23, 25.98], [0.0, 9.65, 7.05], [1.26, 7.16, 7.48], [-1.25, 7.17, 7.48], [-0.01, 4.99, 7.47], [-0.0, 6.44, 8.02], [-0.0, 6.43, 9.56], [-2.79, 8.05, 9.52], [0.0, 9.65, 9.57], [0.0, 0.0, 11.11], [-1.26, 8.93, 11.63], [-4.32, 8.93, 11.63], [-2.79, 6.28, 11.63], [0.0, 6.44, 12.17], [-2.79, 8.05, 13.9], [-1.53, 5.56, 14.44], [1.53, 5.56, 14.44], [0.0, 8.2, 14.44], [-5.58, 9.66, 14.97], [-2.79, 4.83, 16.5], [0.0, 6.44, 16.52], [-2.79, 8.05, 16.54], [-2.79, 8.05, 18.07], [-4.05, 7.32, 18.6], [-1.53, 7.32, 18.6], [-2.79, 9.5, 18.6], [-2.79, 4.83, 19.14], [0.0, 6.44, 20.87], [-1.53, 8.77, 21.39], [-4.06, 8.77, 21.39], [-2.79, 6.58, 21.39], [-2.79, 8.04, 21.91], [-2.79, 8.04, 23.45], [8.36, 4.82, 23.53], [-0.0, 6.46, 23.51], [0.0, 6.44, 25.05], [-1.25, 5.71, 25.59], [1.26, 5.72, 25.58], [-0.0, 7.89, 25.6], [-2.8, 8.03, 25.96], [-2.79, 4.83, 7.05], [9.62, 2.33, 7.48], [7.11, 2.34, 7.48], [8.35, 0.16, 7.47], [8.36, 1.61, 8.02], [8.36, 1.6, 9.56], [5.58, 3.22, 9.52], [8.36, 4.83, 9.57], [2.79, 4.83, 11.11], [7.1, 4.1, 11.63], [4.05, 4.1, 11.63], [5.58, 1.45, 11.63], [8.36, 1.61, 12.17], [5.58, 3.22, 13.9], [6.83, 0.73, 14.44], [9.89, 0.73, 14.44], [8.36, 3.37, 14.44], [2.79, 4.83, 14.97], [5.58, 0.0, 16.5], [8.36, 1.61, 16.52], [5.58, 3.22, 16.54], [5.58, 3.22, 18.07], [4.32, 2.49, 18.6], [6.83, 2.49, 18.6], [5.58, 4.67, 18.6], [5.58, 0.0, 19.14], [8.36, 1.61, 20.87], [6.84, 3.95, 21.41], [4.31, 3.95, 21.41], [5.58, 1.76, 21.41], [5.58, 3.22, 21.93], [5.58, 3.22, 23.47], [-0.02, 9.65, 23.53], [8.39, 1.64, 23.5], [8.37, 1.62, 25.04], [7.1, 0.89, 25.55], [9.61, 0.88, 25.59], [8.37, 3.06, 25.6], [5.58, 3.22, 26.0], [-5.57, 9.65, 7.05], [6.83, 7.16, 7.48], [4.32, 7.17, 7.48], [5.57, 4.99, 7.47], [5.57, 6.44, 8.02], [5.57, 6.43, 9.56], [2.79, 8.05, 9.52], [5.58, 9.65, 9.57], [5.58, 0.0, 11.11], [4.32, 8.93, 11.63], [1.26, 8.93, 11.63], [2.79, 6.28, 11.63], [5.58, 6.44, 12.17], [2.79, 8.05, 13.9], [4.05, 5.56, 14.44], [7.1, 5.56, 14.44], [5.58, 8.2, 14.44], [0.0, 9.66, 14.97], [2.79, 4.83, 16.5], [5.58, 6.44, 16.52], [2.79, 8.05, 16.54], [2.79, 8.05, 18.07], [1.53, 7.32, 18.6], [4.05, 7.32, 18.6], [2.79, 9.5, 18.6], [2.79, 4.83, 19.14], [5.58, 6.44, 20.87], [4.05, 8.78, 21.4], [1.52, 8.78, 21.41], [2.79, 6.59, 21.4], [2.79, 8.05, 21.92], [2.79, 8.05, 23.46], [2.8, 4.84, 23.53], [5.55, 6.42, 23.5], [5.56, 6.43, 25.05], [4.31, 5.71, 25.6], [6.83, 5.71, 25.58], [5.57, 7.89, 25.57], [2.78, 8.06, 25.98], [1.83, 1.46, 50.54], [4.22, 1.0, 49.38], [4.21, 1.0, 46.57], [2.62, 5.6, 45.41], [4.21, 1.0, 42.4], [3.42, 3.29, 41.24], [3.42, 3.3, 38.44], [4.21, 1.0, 37.28], [3.42, 3.29, 34.27], [5.81, 2.83, 33.13], [-0.51, 8.34, 30.31], [3.44, 3.3, 29.13], [-1.36, 4.22, 50.54], [1.03, 3.76, 49.38], [1.03, 3.76, 46.57], [-0.57, 8.35, 45.41], [1.03, 3.75, 42.4], [0.23, 6.05, 41.24], [0.23, 6.06, 38.44], [1.03, 3.76, 37.28], [0.23, 6.05, 34.27], [2.62, 5.59, 33.1], [1.83, 1.5, 30.33], [0.23, 6.05, 29.09], [9.0, 0.08, 50.54], [-5.34, 9.28, 49.38], [-5.34, 9.27, 46.57], [-1.36, 4.22, 45.41], [-5.35, 9.27, 42.4], [-0.57, 1.92, 41.24], [-0.57, 1.92, 38.44], [-5.35, 9.27, 37.28], [-0.57, 1.92, 34.27], [1.82, 1.46, 33.12], [6.59, 6.92, 30.33], [-0.57, 1.92, 29.21], [6.61, 6.98, 50.54], [-2.15, 6.52, 49.38], [-2.16, 6.52, 46.57], [1.82, 1.46, 45.41], [-2.16, 6.51, 42.4], [-2.96, 8.81, 41.24], [-2.96, 8.81, 38.44], [-2.16, 6.52, 37.28], [-2.96, 8.81, 34.27], [-0.56, 8.35, 33.11], [-1.38, 4.25, 30.31], [-2.95, 8.81, 29.29], [5.81, 2.84, 50.54], [8.2, 2.38, 49.38], [8.19, 2.38, 46.57], [6.6, 6.98, 45.41], [8.19, 2.38, 42.4], [7.4, 4.67, 41.24], [7.4, 4.68, 38.44], [8.19, 2.38, 37.28], [7.4, 4.67, 34.27], [-1.36, 4.22, 33.11], [8.95, 0.08, 30.33], [7.39, 4.66, 29.11], [-0.56, 8.36, 50.54], [1.83, 7.9, 49.38], [1.82, 7.89, 46.57], [5.8, 2.84, 45.41], [1.82, 7.89, 42.4], [6.6, 0.54, 41.24], [6.6, 0.54, 38.44], [1.82, 7.89, 37.28], [6.6, 0.54, 34.27], [8.99, 0.08, 33.12], [2.6, 5.58, 30.29], [6.6, 0.54, 29.1], [2.62, 5.6, 50.54], [5.01, 5.14, 49.38], [5.01, 5.14, 46.57], [8.99, 0.08, 45.41], [5.01, 5.13, 42.4], [4.21, 7.43, 41.24], [4.21, 7.44, 38.44], [5.01, 5.14, 37.28], [4.21, 7.43, 34.27], [6.6, 6.97, 33.12], [5.82, 2.83, 30.33], [4.21, 7.44, 29.19]], "largest_force_eV_per_A": 0.016}, "run_times": ["structure search with the learned potential PET-MAD and D3 (240 atoms): 1,124 s on 16 vCPUs (AMD EPYC).", "r²SCAN+rVV10 potentials and edges of a bulk crystal in our DFT code, 2 runs (4 to 13 atoms): 5 to 8 s each on 16 vCPUs (AMD EPYC, Intel Xeon).", "HSE06 band edges of a bulk crystal in our DFT code, 2 runs (4 to 13 atoms): 13 to 21 s each on 16 vCPUs (AMD EPYC, Intel Xeon).", "r²SCAN+rVV10 relaxation of a slab in our DFT code, 3 runs (84 to 240 atoms): 175 to 797 s each on 16 vCPUs (AMD EPYC, Intel Xeon).", "r²SCAN+rVV10 single point of a slab in our DFT code, 3 runs (84 to 240 atoms): 71 to 524 s each on 16 vCPUs (Intel Xeon)."]}